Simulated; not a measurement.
{"material": "amorphous Al₆₆Si₂₃Ta₁₁ oxide", "family": "silicate, aluminate and oxynitride glasses", "design": {"Al": 66, "Mg": 0, "Sr": 0, "La": 0, "Y": 0, "Sc": 0, "Ta": 11, "Ti": 0, "nitrogen": 0}, "nominal_atomic_percent": {"Al": 24.22, "Si": 8.44, "Ta": 4.04, "O": 63.3}, "method": "One small cell of this glass, which a learned potential quenched from the melt. r²SCAN in the DFT code relaxed the atoms without spin, in a cell whose volume the potential had set, and HSE06 was run on the result. A gap lies between a cell's highest filled and lowest empty levels at Γ, so tail and defect states count. The formation energy is from the elements' crystals and O₂ and N₂ molecules, with no correction. The quench is many orders of magnitude faster than any real melt's, and the glass has no hydrogen or pores, so a deposited film may be denser or lighter. This composition may crystallise or unmix when it is really melted.", "check_against_measurements": "None of these values has been checked against measurements.", "atoms_in_the_cell": {"Al": 19, "O": 50, "Si": 7, "Ta": 3}, "shows_crystalline_order": false, "formation_energy_ev_per_atom": -3.033, "r2scan_gap_ev": 4.146, "hse06_gap_ev": 5.33, "relaxation": {"converged": true, "steps": 6, "energy_change_ev": -0.093, "largest_force_left_ev_per_angstrom": 0.042}, "structure_from_the_learned_potential": {"cubic_cell_side_angstrom": 10.072, "positions_angstrom": {"Al": [[0.54, 9.922, 0.298], [1.648, 6.506, 8.784], [3.46, 8.818, 0.344], [4.712, 8.721, 3.278], [4.255, 6.021, 8.908], [9.36, 8.225, 2.773], [10.003, 5.529, 3.422], [5.401, 0.486, 0.536], [9.409, 0.23, 5.006], [6.145, 1.175, 5.176], [4.356, 9.905, 7.429], [2.417, 6.889, 3.587], [9.164, 5.391, 0.49], [7.801, 8.847, 0.601], [9.359, 7.385, 5.88], [3.759, 3.071, 10.049], [7.426, 4.023, 8.301], [1.799, 9.944, 2.952], [6.848, 8.623, 5.113]], "O": [[3.126, 7.33, 9.533], [0.725, 9.819, 8.667], [2.199, 3.052, 0.732], [8.377, 3.911, 6.834], [7.218, 8.487, 9.118], [6.027, 6.182, 1.542], [9.923, 1.789, 5.596], [7.665, 0.234, 5.36], [0.597, 5.927, 9.945], [7.511, 8.129, 2.156], [9.538, 3.723, 1.079], [9.523, 8.725, 0.949], [9.728, 5.773, 5.202], [0.105, 9.114, 6.093], [4.91, 2.074, 0.732], [7.149, 3.044, 2.112], [9.593, 3.694, 3.723], [3.518, 2.651, 8.381], [9.91, 1.311, 1.028], [4.751, 9.196, 1.546], [1.365, 4.083, 6.361], [1.863, 1.632, 3.101], [0.719, 7.187, 3.203], [5.47, 9.882, 4.335], [4.819, 4.169, 2.738], [7.89, 5.217, 9.44], [7.741, 7.53, 6.659], [2.911, 5.556, 7.803], [3.923, 3.846, 6.041], [6.257, 2.743, 4.531], [0.075, 9.78, 3.436], [7.184, 0.448, 0.796], [7.835, 2.49, 9.129], [2.723, 9.437, 6.99], [0.891, 7.419, 7.496], [2.056, 9.574, 1.153], [2.933, 8.711, 3.62], [2.731, 6.099, 5.131], [5.648, 6.591, 8.165], [4.199, 4.882, 0.23], [8.491, 8.003, 4.396], [6.999, 5.215, 3.735], [1.526, 4.773, 2.839], [4.434, 9.816, 9.227], [5.026, 1.401, 6.651], [8.733, 6.067, 2.191], [5.767, 3.799, 7.867], [5.93, 7.497, 3.901], [3.614, 6.574, 2.329], [5.705, 8.85, 6.853]], "Si": [[7.01, 6.622, 2.791], [4.587, 2.941, 7.23], [6.609, 7.808, 7.814], [2.742, 4.947, 6.234], [6.318, 3.786, 3.329], [1.199, 9.05, 7.342], [4.602, 5.446, 1.766]], "Ta": [[1.079, 3.077, 2.166], [8.213, 2.224, 0.803], [9.745, 3.643, 5.658]]}}, "structure_relaxed_by_dft": {"cubic_cell_side_angstrom": 10.072, "positions_angstrom": {"Al": [[0.529, 9.919, 0.287], [1.63, 6.495, 8.802], [3.445, 8.832, 0.334], [4.71, 8.734, 3.27], [4.238, 6.033, 8.908], [9.366, 8.182, 2.76], [9.99, 5.495, 3.451], [5.413, 0.48, 0.513], [9.42, 0.219, 5.013], [6.149, 1.173, 5.173], [4.332, 9.918, 7.411], [2.42, 6.901, 3.598], [9.176, 5.403, 0.501], [7.803, 8.836, 0.586], [9.344, 7.344, 5.884], [3.777, 3.065, 10.036], [7.453, 4.077, 8.305], [1.79, 9.961, 2.957], [6.85, 8.61, 5.102]], "O": [[3.11, 7.34, 9.532], [0.759, 9.8, 8.664], [2.217, 3.047, 0.72], [8.404, 3.913, 6.849], [7.213, 8.498, 9.102], [6.016, 6.195, 1.546], [9.934, 1.767, 5.592], [7.665, 0.212, 5.336], [0.622, 5.935, 10.002], [7.5, 8.141, 2.152], [9.52, 3.716, 1.078], [9.523, 8.701, 0.926], [9.736, 5.751, 5.225], [0.096, 9.073, 6.085], [4.941, 2.073, 0.694], [7.143, 3.056, 2.135], [9.568, 3.69, 3.757], [3.528, 2.652, 8.369], [9.905, 1.304, 1.033], [4.738, 9.206, 1.535], [1.395, 4.069, 6.358], [1.85, 1.64, 3.09], [0.725, 7.155, 3.219], [5.451, 9.9, 4.327], [4.824, 4.171, 2.749], [7.934, 5.293, 9.41], [7.71, 7.53, 6.64], [2.898, 5.55, 7.814], [3.957, 3.875, 6.041], [6.287, 2.759, 4.56], [0.06, 9.751, 3.43], [7.193, 0.439, 0.788], [7.833, 2.557, 9.19], [2.719, 9.407, 6.962], [0.868, 7.397, 7.513], [2.042, 9.584, 1.154], [2.933, 8.72, 3.623], [2.733, 6.107, 5.137], [5.623, 6.622, 8.169], [4.215, 4.88, 0.228], [8.482, 7.957, 4.381], [6.995, 5.227, 3.738], [1.506, 4.737, 2.837], [4.418, 9.83, 9.212], [5.037, 1.413, 6.651], [8.739, 6.098, 2.201], [5.792, 3.801, 7.879], [5.917, 7.507, 3.899], [3.588, 6.56, 2.324], [5.695, 8.873, 6.84]], "Si": [[7.006, 6.631, 2.8], [4.607, 2.959, 7.225], [6.592, 7.829, 7.797], [2.754, 4.948, 6.235], [6.318, 3.8, 3.353], [1.197, 9.013, 7.331], [4.601, 5.442, 1.772]], "Ta": [[1.075, 3.068, 2.125], [8.203, 2.221, 0.837], [9.773, 3.622, 5.67]]}}, "run_times": ["a learned potential's quench at 7 K/ps in LAMMPS, 4 melts to a run, 4 runs (398 to 403 atoms): 2,978 to 4,838 s each on 4 vCPUs (AMD EPYC).", "a learned potential's quench of 6 small cells in LAMMPS (79 atoms): 306 s on 4 vCPUs (AMD EPYC).", "r²SCAN relaxation, 6 runs (79 to 82 atoms): 27 to 90 s each on 16 vCPUs (AMD EPYC, Intel Xeon).", "r²SCAN single point, 6 runs (79 to 82 atoms): 7 to 13 s each on 16 vCPUs (Intel Xeon).", "HSE06 single point, 6 runs (79 to 82 atoms): 23 to 41 s each on 16 vCPUs (Intel Xeon)."]}